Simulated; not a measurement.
{"material": "Pnma TiSi(001) on P6₃mc CdS(11-20)", "family": "metals on semiconductors and insulators", "design": {"substrate": "CdS", "film": "TiSi", "fit": 1}, "method": "One abrupt interface between two stoichiometric slabs in vacuum, at 0 K, with the film strained to the substrate. Indices are on the axes of each space group's standard setting. Each crystal was relaxed beforehand in r²SCAN+rVV10 in VASP. The learned potential PET-MAD ranked its faces and endings, and with D3 chose the arrangement, and but for magnetic metals and some other magnets set the film's thinning and inner displacements and each slab's far face, which DFT holds as they are. r²SCAN+rVV10 in our DFT code (PAW, 480 eV, dipole correction) relaxed up to 6 Å on each side of the interface, and the same atoms of each slab alone, for up to three pairs of endings. The values are those of the pair with the highest work of separation less the cost of its two cuts, which is the potential's less what the bare slabs gain in DFT. Band edges are those of the unstrained bulk crystals in HSE06, plus any spin–orbit shift from r²SCAN in VASP, lined up by the atoms' potentials in each slab's middle, and followed to the interface along any field there.", "check_against_measurements": {"summary": "The barriers were compared with published measurements on 249 pairs, whatever face was measured and with a pair's two barriers related by its measured gap, and were 0.45 eV off for electrons and 0.53 for holes (root mean square), with the largest misses on wide gaps. Their differences between two substrates under one metal beat predicting none, though for electrons only narrowly without the gaps of over 5 eV, but those between two metals on one substrate didn't: they were 0.44 eV off against 0.38, though 70% of those measured at 0.2 eV or more had the right sign. The works were compared with those of 62 pairs, mostly from liquid drops on ceramics or glass and then raised by 28% (the median by which the solid metals' calculated surface energies exceed their liquids' measured surface tensions), and were 0.76 J/m² too high on average, most of all on nitrides, SiC and diamond, and their differences were worse than predicting none (1.04 against 0.54 J/m²). The dipole is unchecked. Where two metals' barriers were calculated to differ by 0.65 eV or more, the measured difference was typically a third of that, so a ranking of metals is the calculation's, and may not hold in real contacts. The 25 electron barriers that were calculated at 0.6 eV or less, with 1.5 eV or more for holes, were 0.5 eV too low on average. About a fifth of the library was added after this comparison: most of its magnets, ordered alloys and semimetals, every crystal of over 24 atoms, and those with Pr, Nd or a noble gas. Eleven electron barriers with those metals, seven of them Cr's, were then 0.77 eV off, or 0.43 without Cr on BN, which was 2.2 eV too low. Three more were stopped unfinished.", "properties": {"electron barrier": {"bar": "missed, with an error in a change of substrate of 0.63 eV, against a bar of 0.40 and 1.31 for predicting no change", "least_change_taken_as_resolved": "0.65 eV"}, "hole barrier": {"bar": "missed, with an error in a change of substrate of 0.80 eV, against a bar of 0.40 and 1.71 for predicting no change", "least_change_taken_as_resolved": "0.8 eV"}}, "failed": {"a barrier's change between two metals on one substrate": "an error of 0.44 eV, against a bar of 0.40 and 0.38 for predicting no change", "work of separation": "an error in a change of 1.04 J/m², against a bar of 0.45 and 0.54 for predicting no change"}}, "known_limit": "Against measurements of liquid metals on crystals with a gap, this method's works of separation did worse than predicting no change. They are those of ideal, clean faces, and can be many times the measured ones, above all on diamond, SiC and nitrides.", "warnings": ["Nothing tests how far the two crystals would react in time, or whether this interface could be grown. Other faces, endings or oxygen contents can give very different values."], "caution": "Some of these results are doubtful; see the notes after them.", "substrate": {"formula": "CdS", "space_group": "P6_3mc", "lattice_lengths_A": [4.149, 4.149, 6.761], "face": "(11-20)", "cells_in_the_ending": 1, "outer_planes_before_relaxing": "Cd₂S₂, Cd₂S₂ at 2.1 Å", "on_the_relaxed_bare_face": "each element's outermost atom lies at a depth of 0.0 Å for S and 0.6 Å for Cd", "hse06_gap_eV": 2.19, "r2scan_rvv10_gap_without_spin_orbit_coupling_eV": 1.59, "spin_orbit_coupling_included": true, "bare_ionisation_energy_eV": 6.67, "bare_electron_affinity_eV": 4.48}, "film": {"formula": "TiSi", "space_group": "Pnma", "lattice_lengths_A": [6.5, 3.627, 4.988], "face": "(001)", "cells_in_the_ending": 1, "outer_planes_before_relaxing": "TiSi, TiSi at 1.2 Å, TiSi at 2.5 Å", "on_the_relaxed_bare_face": "each element's outermost atom lies at a depth of 0.0 Å for Si and 0.1 Å for Ti", "note": "The lattice lengths are the unstrained crystal's, and the bare levels the strained film's.", "bare_work_function_eV": 4.06}, "fit": "2 cells of TiSi(001) on 1 of CdS(11-20), with [100] along [0001], in 48.6 Å² and 76 atoms; the film is strained by +4.0% and −0.9% in the plane and −0.6% along its normal", "values": {"electron_barrier_eV": -0.02, "hole_barrier_eV": 2.21, "work_of_separation_J_per_m2": 1.14, "shortest_distance_across_A": 2.27, "interface_dipole_eV": -0.4}, "standard_errors": {"electron_barrier_eV": 0.2, "hole_barrier_eV": 0.2, "interface_dipole_eV": 0.2}, "definitions": {"electron_barrier_eV": "The substrate's conduction edge less the Fermi level.", "hole_barrier_eV": "The Fermi level less the substrate's valence edge.", "work_of_separation_J_per_m2": "The energy to part the interface into two relaxed slabs, with the film still strained.", "shortest_distance_across_A": "The shortest distance between an atom of the substrate and one of the film.", "interface_dipole_eV": "How far joining raises the film's levels against the substrate's, from where a common vacuum level puts them.", "standard_errors": "Rough allowances for tied endings, a field in a slab, charge in r²SCAN's bands or a semimetal's gap on the k-mesh. They aren't statistical, and leave out the method's own error."}, "search": ["the learned potential PET-MAD, with D3's dispersion, relaxed 32 placings, and has a work of separation of 1.28 J/m² for this one", "CdS ends, before relaxing and in one cell of its face, in Cd₂S₂, Cd₂S₂ at 2.1 Å", "TiSi ends, before relaxing and in one cell of its face, in TiSi, TiSi at 1.2 Å, TiSi at 2.5 Å"], "other_endings": [], "bonding": "shortest distance across 2.27 Å (Si–S, the film's atom first); contacts within 1.17 times their covalent radii and 0.7 Å of both atoms' shortest: Si–S 2.1 per nm² at 2.27 Å, Ti–S 6.2 per nm² at 2.48–2.84 Å, Si–Cd 4.1 per nm² at 2.55–2.93 Å, Ti–Cd 8.2 per nm² at 2.87–3.15 Å", "structure": {"cell_A": [[6.761, 0.0, 0.0], [0.0, 7.187, 0.0], [0.0, 0.0, 43.2]], "symbols": "Cd Cd S S Cd Cd S S Cd Cd S S Cd Cd S S Cd Cd S S Cd Cd S S Cd Cd S S Cd Cd S S Cd Cd S S Ti Si Si Ti Ti Si Si Ti Ti Si Si Ti Ti Si Si Ti Ti Si Si Ti Ti Si Si Ti Ti Si Si Ti Ti Si Si Ti Ti Si Si Ti Ti Si Si Ti", "substrate_atoms": 36, "positions_from_the_learned_potential_A": [[6.43, 4.38, 7.54], [3.05, 2.8, 7.54], [4.12, 4.92, 6.93], [0.74, 2.27, 6.92], [6.75, 1.17, 9.04], [3.37, 6.02, 9.05], [4.19, 1.24, 9.14], [0.81, 5.95, 9.14], [6.74, 4.77, 11.24], [3.36, 2.42, 11.24], [4.19, 4.81, 11.17], [0.81, 2.37, 11.16], [0.0, 1.2, 13.26], [3.38, 5.99, 13.26], [4.22, 1.2, 13.26], [0.84, 5.99, 13.26], [0.0, 4.79, 15.34], [3.38, 2.4, 15.34], [4.22, 4.79, 15.34], [0.84, 2.4, 15.34], [0.0, 1.2, 17.41], [3.38, 5.99, 17.41], [4.22, 1.2, 17.41], [0.84, 5.99, 17.41], [6.69, 4.76, 19.38], [3.4, 2.38, 19.48], [4.17, 4.78, 19.52], [0.86, 2.4, 19.49], [0.03, 1.18, 21.5], [3.3, 5.94, 21.6], [4.25, 1.11, 21.53], [0.74, 5.96, 21.47], [6.3, 5.01, 23.41], [4.28, 1.77, 23.96], [3.83, 4.57, 23.68], [1.15, 2.56, 23.58], [4.99, 1.06, 36.17], [3.26, 2.86, 36.28], [6.73, 2.86, 35.36], [1.88, 1.06, 35.14], [4.29, 2.85, 33.86], [6.16, 1.06, 33.81], [2.76, 1.06, 32.77], [0.9, 2.85, 32.71], [5.22, 1.06, 31.43], [3.35, 2.85, 31.33], [6.73, 2.85, 30.31], [1.82, 1.06, 30.25], [4.28, 2.86, 28.96], [6.15, 1.06, 28.87], [2.77, 1.05, 27.91], [0.91, 2.85, 27.74], [5.23, 1.02, 26.52], [3.38, 2.84, 26.47], [6.59, 2.79, 25.4], [1.77, 1.11, 25.46], [4.99, 4.65, 36.17], [3.26, 6.45, 36.28], [6.73, 6.45, 35.36], [1.88, 4.65, 35.14], [4.29, 6.45, 33.86], [6.16, 4.65, 33.81], [2.76, 4.65, 32.77], [0.9, 6.45, 32.71], [5.22, 4.66, 31.43], [3.35, 6.45, 31.33], [6.73, 6.45, 30.31], [1.83, 4.65, 30.23], [4.29, 6.44, 28.96], [6.13, 4.64, 28.83], [2.78, 4.67, 27.85], [0.92, 6.43, 27.83], [5.22, 4.72, 26.34], [3.36, 6.48, 26.35], [0.05, 6.53, 25.45], [1.88, 4.59, 25.34]], "relaxed_positions_A": [[6.43, 4.38, 7.54], [3.05, 2.8, 7.54], [4.12, 4.92, 6.93], [0.74, 2.27, 6.92], [6.75, 1.17, 9.04], [3.37, 6.02, 9.05], [4.19, 1.24, 9.14], [0.81, 5.95, 9.14], [6.74, 4.77, 11.24], [3.36, 2.42, 11.24], [4.19, 4.81, 11.17], [0.81, 2.37, 11.16], [0.0, 1.2, 13.26], [3.38, 5.99, 13.26], [4.22, 1.2, 13.26], [0.84, 5.99, 13.26], [0.0, 4.79, 15.34], [3.38, 2.4, 15.34], [4.22, 4.79, 15.34], [0.84, 2.4, 15.34], [0.0, 1.2, 17.41], [3.38, 5.99, 17.41], [4.22, 1.2, 17.41], [0.84, 5.99, 17.41], [6.69, 4.77, 19.4], [3.39, 2.38, 19.49], [4.16, 4.77, 19.49], [0.85, 2.4, 19.48], [0.02, 1.18, 21.51], [3.27, 5.92, 21.58], [4.25, 1.08, 21.49], [0.72, 5.94, 21.49], [6.25, 5.05, 23.5], [4.29, 1.73, 23.95], [3.8, 4.51, 23.61], [1.12, 2.53, 23.55], [5.01, 1.07, 36.24], [3.29, 2.86, 36.35], [6.75, 2.86, 35.43], [1.9, 1.06, 35.21], [4.31, 2.86, 33.93], [6.18, 1.07, 33.88], [2.78, 1.06, 32.84], [0.92, 2.86, 32.78], [5.24, 1.07, 31.5], [3.37, 2.86, 31.41], [6.75, 2.86, 30.38], [1.86, 1.07, 30.3], [4.3, 2.87, 29.02], [6.17, 1.07, 28.92], [2.81, 1.05, 27.92], [0.95, 2.87, 27.81], [5.24, 1.04, 26.56], [3.39, 2.87, 26.49], [6.63, 2.8, 25.43], [1.8, 1.12, 25.48], [5.01, 4.66, 36.24], [3.29, 6.46, 36.35], [6.75, 6.46, 35.43], [1.9, 4.66, 35.21], [4.31, 6.45, 33.93], [6.18, 4.66, 33.88], [2.78, 4.66, 32.84], [0.92, 6.45, 32.78], [5.24, 4.66, 31.5], [3.37, 6.45, 31.41], [6.75, 6.45, 30.38], [1.86, 4.66, 30.3], [4.32, 6.45, 29.02], [6.17, 4.65, 28.91], [2.82, 4.68, 27.9], [0.95, 6.44, 27.88], [5.29, 4.71, 26.48], [3.38, 6.46, 26.37], [0.08, 6.53, 25.49], [1.92, 4.6, 25.33]], "largest_force_eV_per_A": 0.036}, "notes_on_the_results": {"warnings": ["The Fermi level has reached r²SCAN's own conduction band, whose carriers hold it back, so the barriers are less sure. The edges are read just behind the relaxed atoms.", "A negative barrier's size isn't reliable, since the edges were corrected after the charge had settled, and the k-mesh misses the band's extremum. It means that there is little or no barrier, and that the other is about the gap."]}, "run_times": ["structure search with the learned potential PET-MAD and D3 (76 atoms): 206 s on 16 vCPUs (AMD EPYC).", "r²SCAN+rVV10 potentials and edges of a bulk crystal in our DFT code (4 atoms): 5 s on 16 vCPUs (Intel Xeon).", "HSE06 band edges of a bulk crystal in our DFT code (4 atoms): 23 s on 16 vCPUs (Intel Xeon).", "r²SCAN+rVV10 relaxation of a slab in our DFT code, 3 runs (36 to 76 atoms): 16 to 121 s each on 16 vCPUs (AMD EPYC).", "r²SCAN+rVV10 single point of a slab in our DFT code, 3 runs (36 to 76 atoms): 29 to 246 s each on 16 vCPUs (AMD EPYC, Intel Xeon)."]}